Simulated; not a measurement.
{"formula": "BaTiGe2O7", "space_group": "C2", "property": "orbital make-up of the electronic states", "method": {"name": "r²SCAN, with Löwdin's projections of the states", "program": "our DFT code", "known_error": "In our tests on 61 crystals, our DFT code and VASP agreed within 0.05 eV on a centre and 1 point on a share nine times in ten, but another choice of orbitals often changes a share by 10 to 60% of itself, and typically moves a centre by 0.1 eV, or by 0.3 for an early metal's d and 0.7 for a metal's p."}, "notes": ["Our DFT code projects the states on free atoms' orbitals, made orthogonal by Löwdin's method, and our own script averages over energy, so counts and shares are approximate.", "A shell's centre is the mean energy of the middle 80% of its filled states, over all its element's atoms, and its marks are the means around their 10% and 90% points. Its count includes its share of the bonds, so a formally empty shell has one too.", "What a shell has below the lowest energy that is counted, as in the 2s bands of N, O and F, is left out, so its count can be short.", "Energies are from the valence-band top, and states are counted down to −12 eV, or −17 for Ba 5p and Ge 4s. A shell may have gaps between its marks, so its centre is a mean and needn't be a level. Weight in a distant band can pull a mark far out, and the centre too.", "The shares of the highest filled and the lowest empty state are means over any states that are degenerate with them. Those within 0.3 eV can differ, since a flatter band nearby can outweigh that state.", "The rest of the states lies in shells that aren't named, such as most elements' outer s, or in no orbital, as between the atoms. Most metals' empty p shells aren't projected on, so their neighbours' counts and shares take in part of that weight.", "The empty d shell of Ba is projected on for the shares, and not for the counts.", "The d shell of Ba is wide enough to take in part of the neighbours' states, so its weight in the filled states can be too high.", "These states are calculated without spin–orbit coupling, which would split Ba 5p.", "The remaining notes are on the crystal's structure and ground state.", "In a wide-gap oxide of Ti, V, Nb, Ta, Mo or W, the gap in r²SCAN is typically 0 to 15% below the measured edge of absorption, by our tests."], "structure": {"cell": {"a": 7.192, "b": 8.562, "c": 4.822, "beta": 97.46}, "sites": [["Ba", "2a", 0, 0, 0], ["Ti", "2a", 0, 0.5739, 0], ["Ge", "4c", 0.2195, 0.2576, 0.4371], ["O", "2b", 0, 0.1707, 0.5], ["O", "4c", 0.1369, 0.7589, 0.2498], ["O", "4c", 0.1584, 0.4238, 0.228], ["O", "4c", 0.189, 0.614, 0.7707]], "relaxed_in": "r²SCAN", "starting_structure": "a guess, made by putting other elements into a known structure and scaling its cell"}, "values": {"filled_shells": {"Ba 5p": {"electrons_per_atom": 5.9, "centre_eV": -9.77, "lower_mark_eV": -10.0, "upper_mark_eV": -7.0}, "Ti 3d": {"electrons_per_atom": 1.9, "centre_eV": -3.07, "lower_mark_eV": -5.5, "upper_mark_eV": -1.4}, "Ge 4s": {"electrons_per_atom": 0.5, "centre_eV": -7.18, "lower_mark_eV": -8.1, "upper_mark_eV": -5.7}, "Ge 4p": {"electrons_per_atom": 1.0, "centre_eV": -4.07, "lower_mark_eV": -5.8, "upper_mark_eV": -2.1}, "O 2p": {"electrons_per_atom": 5.0, "centre_eV": -2.29, "lower_mark_eV": -5.5, "upper_mark_eV": -0.5}}, "shares_within_0.3_eV_of_the_valence_band_top_percent": {"O 2p": 94, "Ti 3d": 1, "Ba 5d": 1, "Ge 4p": 1, "the rest": 3}, "shares_within_0.3_eV_of_the_conduction_band_bottom_percent": {"Ti 3d": 81, "O 2p": 11, "Ge 4s": 2, "Ge 4p": 2, "Ba 5d": 1, "the rest": 3}, "shares_of_the_highest_filled_state_percent": {"O 2p": 94, "the rest": 5}, "shares_of_the_lowest_empty_state_percent": {"Ti 3d": 82, "O 2p": 8, "Ge 4p": 3, "Ba 5d": 1, "Ge 4s": 1, "the rest": 4}}, "ground_state": {"method": "r²SCAN", "program": "our DFT code", "energy_above_hull_meV_per_atom": 111, "magnetic_order": "none"}, "notes_on_the_results": {"notes": ["The highest energy at which Ba 5p holds most of the states is −9.55 eV, and the next band begins 1.45 eV above that."]}, "run_times": {"this_property": ["Our DFT code, r²SCAN single point with density of states, 2 runs (11 atoms, 150 k-points, 1,200-point k-mesh for the density of states): 30 to 82 s each on 16 vCPUs.", "Of these, the runs added for the analysis of the shells (methods run: r²SCAN) used 22 vCPU-minutes.", "Of these, the runs added for the analysis of the band edges (methods run: r²SCAN) used 8.0 vCPU-minutes.", "A calculation may also rest on runs that weren't added for it."]}}